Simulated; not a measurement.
{"series": "Guests at the Σ7 (321)[-111] symmetric tilt boundary of Mo (bcc)", "what_changes": "the guest", "about": "These values are gathered from the members' own records, and the series may have further members that aren't given here. A pair of members is compared in the methods that have both. The methods disagree on it if two put it in opposite orders, each by more than any stated margin, and it's otherwise too close to tell if one is within that margin. Signs are counted likewise. A percentage is null where the mean size is within the margin. Agreement between methods doesn't show that they're right.", "quantities": [{"quantity": "segregation energy, in eV: the guest's lowest form at the boundary less its lowest in the bulk, so negative where it's bound", "methods_and_checks": [{"for": ["H", "B", "C", "N", "O", "F", "Mg", "Al", "Si", "P", "S", "Cl", "Ar", "Ca", "Sc", "Ti", "Ni", "Cu", "Zn", "Ga", "Ge", "As", "Y", "Zr", "Nb", "Ru", "Rh", "Pd", "Ag", "In", "Sn", "Sb", "La", "Hf", "Ta", "W", "Re", "Au", "Bi"], "about": "r²SCAN relaxations, from a learned potential's search, with the other methods as single points on those structures, scaled to their own lattices. They're at 0 K, with one guest in a small periodic cell. In our tests on 14 cases in metals, twice the area moved the lowest segregation energy by 0.04 eV on average (6% of the mean size, and at most 0.20 eV), and the change in the work of separation by 0.05 eV on average (5% of the mean size, and at most 0.39 eV). Harder searches on other potentials found a form over 0.05 eV lower, in the bulk or at the boundary, in none of 40 random cases, and on the faces in 1 of 40. This sort missed its lab check, of segregation energies in metals. Differences between guests' enthalpies in one metal were off by 0.43 eV, or 139% of their measured size. The median of three of our higher-energy boundaries stood for a polycrystal. Ours is the lowest site's energy at 0 K, while a measurement is made hot, and averages over many sites."}, {"for": ["Cr", "Mn"], "about": "r²SCAN relaxations, from a learned potential's search, with the other methods as single points on those structures, scaled to their own lattices. They're at 0 K, with one guest in a small periodic cell. In our tests on 14 cases in metals, twice the area moved the lowest segregation energy by 0.04 eV on average (6% of the mean size, and at most 0.20 eV), and the change in the work of separation by 0.05 eV on average (5% of the mean size, and at most 0.39 eV). Harder searches on other potentials found a form over 0.05 eV lower, in the bulk or at the boundary, in none of 40 random cases, and on the faces in 1 of 40. This sort missed its lab check, of segregation energies in metals. Differences between guests' enthalpies in one metal were off by 0.43 eV, or 139% of their measured size. The median of three of our higher-energy boundaries stood for a polycrystal. Ours is the lowest site's energy at 0 K, while a measurement is made hot, and averages over many sites."}], "members": [{"member": "H", "r²SCAN": -0.81, "PBEsol": -0.82, "RPBE": -0.76}, {"member": "B", "r²SCAN": -2.86, "PBEsol": -2.86, "RPBE": -2.6}, {"member": "C", "r²SCAN": -1.85, "PBEsol": -1.84, "RPBE": -1.62}, {"member": "N", "r²SCAN": -1.74, "PBEsol": -1.71, "RPBE": -1.6}, {"member": "O", "r²SCAN": -2.42, "PBEsol": -2.36, "RPBE": -2.23}, {"member": "F", "r²SCAN": -2.7, "PBEsol": -2.57, "RPBE": -2.4}, {"member": "Mg", "r²SCAN": -0.5, "PBEsol": -0.48, "RPBE": -0.51}, {"member": "Al", "r²SCAN": -0.41, "PBEsol": -0.34, "RPBE": -0.34}, {"member": "Si", "r²SCAN": -1.01, "PBEsol": -0.92, "RPBE": -0.91}, {"member": "P", "r²SCAN": -1.67, "PBEsol": -1.55, "RPBE": -1.52}, {"member": "S", "r²SCAN": -2.47, "PBEsol": -2.17, "RPBE": -2.19}, {"member": "Cl", "r²SCAN": -2.21, "PBEsol": -1.96, "RPBE": -1.86}, {"member": "Ar", "r²SCAN": -2.19, "PBEsol": -1.76, "RPBE": -2.01}, {"member": "Ca", "r²SCAN": -1.78, "PBEsol": -1.61, "RPBE": -1.71}, {"member": "Sc", "r²SCAN": -0.76, "PBEsol": -0.69, "RPBE": -0.73}, {"member": "Ti", "r²SCAN": 0.01, "PBEsol": 0.04, "RPBE": 0.0}, {"member": "Cr", "r²SCAN": -0.54, "PBEsol": -0.57, "RPBE": -0.49}, {"member": "Mn", "r²SCAN": -0.54, "PBEsol": -0.82, "RPBE": -0.63}, {"member": "Ni", "r²SCAN": -1.35, "PBEsol": -1.29, "RPBE": -1.17}, {"member": "Cu", "r²SCAN": -1.02, "PBEsol": -0.96, "RPBE": -0.86}, {"member": "Zn", "r²SCAN": -0.7, "PBEsol": -0.63, "RPBE": -0.56}, {"member": "Ga", "r²SCAN": -0.7, "PBEsol": -0.62, "RPBE": -0.58}, {"member": "Ge", "r²SCAN": -0.94, "PBEsol": -0.85, "RPBE": -0.82}, {"member": "As", "r²SCAN": -1.27, "PBEsol": -1.14, "RPBE": -1.13}, {"member": "Y", "r²SCAN": -1.86, "PBEsol": -1.72, "RPBE": -1.74}, {"member": "Zr", "r²SCAN": -0.95, "PBEsol": -0.89, "RPBE": -0.87}, {"member": "Nb", "r²SCAN": -0.28, "PBEsol": -0.26, "RPBE": -0.24}, {"member": "Ru", "r²SCAN": -0.98, "PBEsol": -0.93, "RPBE": -0.9}, {"member": "Rh", "r²SCAN": -1.22, "PBEsol": -1.16, "RPBE": -1.1}, {"member": "Pd", "r²SCAN": -1.12, "PBEsol": -1.06, "RPBE": -0.99}, {"member": "Ag", "r²SCAN": -0.82, "PBEsol": -0.76, "RPBE": -0.84}, {"member": "In", "r²SCAN": -0.91, "PBEsol": -0.91, "RPBE": -0.94}, {"member": "Sn", "r²SCAN": -0.88, "PBEsol": -0.91, "RPBE": -0.91}, {"member": "Sb", "r²SCAN": -0.97, "PBEsol": -0.99, "RPBE": -0.99}, {"member": "La", "r²SCAN": -2.48, "PBEsol": -2.24, "RPBE": -2.36}, {"member": "Hf", "r²SCAN": -0.72, "PBEsol": -0.71, "RPBE": -0.71}, {"member": "Ta", "r²SCAN": -0.16, "PBEsol": -0.18, "RPBE": -0.16}, {"member": "W", "r²SCAN": 0.03, "PBEsol": 0.03, "RPBE": 0.02}, {"member": "Re", "r²SCAN": -0.36, "PBEsol": -0.34, "RPBE": -0.34}, {"member": "Au", "r²SCAN": -1.05, "PBEsol": -0.98, "RPBE": -0.94}, {"member": "Bi", "r²SCAN": -1.64, "PBEsol": -1.63, "RPBE": -1.64}], "agreement": {"margin": 0.05, "PBEsol against r²SCAN": {"on_each_member's_sign": {"agree": 39, "disagree": 0, "too_close_to_tell": 2}, "on_each_pair's_order": {"agree": 759, "disagree": 8, "too_close_to_tell": 53}, "mean_difference": 0.0654, "mean_absolute_difference_as_percent_of_the_mean_size": 7.1, "mean_absolute_difference_in_changes_between_members_as_percent_of_their_mean_size": 12.5}, "RPBE against r²SCAN": {"on_each_member's_sign": {"agree": 39, "disagree": 0, "too_close_to_tell": 2}, "on_each_pair's_order": {"agree": 753, "disagree": 4, "too_close_to_tell": 63}, "mean_difference": 0.0956, "mean_absolute_difference_as_percent_of_the_mean_size": 8.9, "mean_absolute_difference_in_changes_between_members_as_percent_of_their_mean_size": 13.1}}}, {"quantity": "change in the ideal work of separation, in eV for each guest, when the boundary is parted into two free faces, with the guest in its lowest form on or just under either face", "methods_and_checks": [{"for": ["H", "B", "C", "N", "O", "F", "Mg", "Al", "Si", "P", "S", "Cl", "Ar", "Ca", "Sc", "Ti", "Ni", "Cu", "Zn", "Ga", "Ge", "As", "Y", "Zr", "Nb", "Ru", "Rh", "Pd", "Ag", "In", "Sn", "Sb", "La", "Hf", "Ta", "W", "Re", "Au", "Bi"], "about": "r²SCAN relaxations, from a learned potential's search, with the other methods as single points on those structures, scaled to their own lattices. They're at 0 K, with one guest in a small periodic cell. In our tests on 14 cases in metals, twice the area moved the lowest segregation energy by 0.04 eV on average (6% of the mean size, and at most 0.20 eV), and the change in the work of separation by 0.05 eV on average (5% of the mean size, and at most 0.39 eV). Harder searches on other potentials found a form over 0.05 eV lower, in the bulk or at the boundary, in none of 40 random cases, and on the faces in 1 of 40. This sort passed its lab check, of the sign of a guest's effect on cohesion in metals. Most of those measurements are loose, and the size of the change is unchecked."}, {"for": ["Cr", "Mn"], "about": "r²SCAN relaxations, from a learned potential's search, with the other methods as single points on those structures, scaled to their own lattices. They're at 0 K, with one guest in a small periodic cell. In our tests on 14 cases in metals, twice the area moved the lowest segregation energy by 0.04 eV on average (6% of the mean size, and at most 0.20 eV), and the change in the work of separation by 0.05 eV on average (5% of the mean size, and at most 0.39 eV). Harder searches on other potentials found a form over 0.05 eV lower, in the bulk or at the boundary, in none of 40 random cases, and on the faces in 1 of 40. This sort passed its lab check, of the sign of a guest's effect on cohesion in metals. Most of those measurements are loose, and the size of the change is unchecked."}], "members": [{"member": "H", "r²SCAN": -0.67, "PBEsol": -0.55, "RPBE": -0.66}, {"member": "B", "r²SCAN": 0.6, "PBEsol": 0.65, "RPBE": 0.6}, {"member": "C", "r²SCAN": 0.25, "PBEsol": 0.37, "RPBE": 0.17}, {"member": "N", "r²SCAN": -0.61, "PBEsol": -0.48, "RPBE": -0.73}, {"member": "O", "r²SCAN": -1.76, "PBEsol": -1.69, "RPBE": -1.98}, {"member": "F", "r²SCAN": -3.27, "PBEsol": -3.32, "RPBE": -3.43}, {"member": "Mg", "r²SCAN": -1.29, "PBEsol": -1.4, "RPBE": -1.13}, {"member": "Al", "r²SCAN": -0.55, "PBEsol": -0.62, "RPBE": -0.51}, {"member": "Si", "r²SCAN": -0.53, "PBEsol": -0.48, "RPBE": -0.49}, {"member": "P", "r²SCAN": -1.11, "PBEsol": -0.95, "RPBE": -1.04}, {"member": "S", "r²SCAN": -2.08, "PBEsol": -1.76, "RPBE": -2.05}, {"member": "Cl", "r²SCAN": -4.46, "PBEsol": -4.02, "RPBE": -4.49}, {"member": "Ar", "r²SCAN": -6.39, "PBEsol": -6.11, "RPBE": -6.4}, {"member": "Ca", "r²SCAN": -2.69, "PBEsol": -2.71, "RPBE": -2.48}, {"member": "Sc", "r²SCAN": -0.51, "PBEsol": -0.59, "RPBE": -0.43}, {"member": "Ti", "r²SCAN": -0.06, "PBEsol": -0.09, "RPBE": -0.04}, {"member": "Cr", "r²SCAN": -0.04, "PBEsol": 0.66, "RPBE": 0.36}, {"member": "Mn", "r²SCAN": -0.34, "PBEsol": 0.31, "RPBE": -0.01}, {"member": "Ni", "r²SCAN": 0.09, "PBEsol": 0.08, "RPBE": -0.03}, {"member": "Cu", "r²SCAN": -0.29, "PBEsol": -0.31, "RPBE": -0.42}, {"member": "Zn", "r²SCAN": -0.7, "PBEsol": -0.75, "RPBE": -0.81}, {"member": "Ga", "r²SCAN": -0.87, "PBEsol": -0.9, "RPBE": -0.91}, {"member": "Ge", "r²SCAN": -1.17, "PBEsol": -1.13, "RPBE": -1.15}, {"member": "As", "r²SCAN": -1.77, "PBEsol": -1.64, "RPBE": -1.68}, {"member": "Y", "r²SCAN": -1.32, "PBEsol": -1.31, "RPBE": -1.14}, {"member": "Zr", "r²SCAN": -0.09, "PBEsol": -0.14, "RPBE": -0.03}, {"member": "Nb", "r²SCAN": 0.13, "PBEsol": 0.12, "RPBE": 0.14}, {"member": "Ru", "r²SCAN": 0.09, "PBEsol": 0.13, "RPBE": 0.04}, {"member": "Rh", "r²SCAN": -0.13, "PBEsol": -0.07, "RPBE": -0.2}, {"member": "Pd", "r²SCAN": -0.61, "PBEsol": -0.55, "RPBE": -0.71}, {"member": "Ag", "r²SCAN": -1.46, "PBEsol": -1.39, "RPBE": -1.54}, {"member": "In", "r²SCAN": -1.57, "PBEsol": -1.56, "RPBE": -1.5}, {"member": "Sn", "r²SCAN": -1.88, "PBEsol": -1.79, "RPBE": -1.74}, {"member": "Sb", "r²SCAN": -2.43, "PBEsol": -2.26, "RPBE": -2.22}, {"member": "La", "r²SCAN": -2.74, "PBEsol": -2.51, "RPBE": -2.46}, {"member": "Hf", "r²SCAN": 0.13, "PBEsol": 0.05, "RPBE": 0.15}, {"member": "Ta", "r²SCAN": 0.19, "PBEsol": 0.2, "RPBE": 0.19}, {"member": "W", "r²SCAN": -0.02, "PBEsol": -0.02, "RPBE": -0.02}, {"member": "Re", "r²SCAN": 0.25, "PBEsol": 0.24, "RPBE": 0.22}, {"member": "Au", "r²SCAN": -1.15, "PBEsol": -1.11, "RPBE": -1.26}, {"member": "Bi", "r²SCAN": -3.01, "PBEsol": -2.84, "RPBE": -2.82}], "agreement": {"margin": 0.05, "PBEsol against r²SCAN": {"on_each_member's_sign": {"agree": 37, "disagree": 1, "too_close_to_tell": 3}, "on_each_pair's_order": {"agree": 764, "disagree": 21, "too_close_to_tell": 35}, "mean_difference": 0.0878, "mean_absolute_difference_as_percent_of_the_mean_size": 9.8, "mean_absolute_difference_in_changes_between_members_as_percent_of_their_mean_size": 11.7}, "RPBE against r²SCAN": {"on_each_member's_sign": {"agree": 34, "disagree": 0, "too_close_to_tell": 7}, "on_each_pair's_order": {"agree": 764, "disagree": 12, "too_close_to_tell": 44}, "mean_difference": 0.0293, "mean_absolute_difference_as_percent_of_the_mean_size": 8.4, "mean_absolute_difference_in_changes_between_members_as_percent_of_their_mean_size": 10.2}}}]}